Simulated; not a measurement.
{"series": "Cu clusters on monolayer MoS₂", "what_changes": "the number of atoms", "about": "These values are gathered from the members' own records, and the series may have further members that aren't given here. A pair of members is compared in the methods that have both. The methods disagree on it if two put it in opposite orders, each by more than any stated margin, and it's otherwise too close to tell if one is within that margin. Signs are counted likewise. A percentage is null where the mean size is within the margin. Agreement between methods doesn't show that they're right.", "quantities": [{"quantity": "heaped less flat, for the whole cluster (positive if flat is lower), in eV", "methods_and_checks": ["Slab DFT in our DFT code, on the lowest flat and heaped clusters that a search with learned potentials and DFT found. Each semilocal method relaxed those, and any hybrid's or VASP's values are single points. A positive binding is a gain. One that breaks or much stretches a bond of the slab counts as reacted, and is used only where no other was found, or where most clusters react. A cluster is heaped if an atom sits on top of others, or stands over 1.2 Å above one and clearly further from the slab, so an upright one counts. Any other is called flat, and can be tilted, puckered or even three-dimensional. Either may be a saddle. This method missed our own marks against measurements. In r²SCAN+rVV10, dimers' binding on metals had a median error of 47% (0.09 eV; always guessing the measured median gives 34%), too strong in 6 of 14, with the right sign in 10 of 11 changes over 0.1 eV. Lone atoms' binding, nearly all on metals, had a median error of 26% (0.53 eV; always guessing the measured median gives 15%), too strong in 21 of 26, with the right sign in 48 of 62 changes over 0.1 eV. Whether the flat cluster of six is the lower gave the observed wetting in 50 of 59 pairs, and wrongly said 'wets' in 9 and 'does not wet' in 0, while guessing that metals alone are wetted gets 50. No nitride, silica or passivated face was among these. The search can miss a form's lowest cluster, and the slab, its mesh or a sheet's cell can be too small. A search of twice the effort from another seed, on 25 random pairs whose surface mostly stays intact, ended over 0.1 eV lower for 8 of 129 structures and as much higher for 1 (by at most 1.2 eV, or 11% of that one's binding against free atoms). It found 6 forms that the first hadn't, and missed 3. With a denser mesh (and a metal one layer thicker) or a wider sheet, the binding per atom of 12 clusters of four against free atoms moved by at most 0.09 eV (2%). Heaped less flat moved by at most 0.11 eV (10% of its mean size), but for one case whose new search missed the lowest heap, by 2.0 eV."], "members": [{"member": "2 atoms", "r²SCAN+rVV10": 0.08, "PBEsol": 0.08, "rev-vdW-DF2": -0.06, "HSE06+D3(BJ)": 0.07}, {"member": "3 atoms", "r²SCAN+rVV10": -0.19, "PBEsol": -0.29, "rev-vdW-DF2": -0.19}, {"member": "4 atoms", "r²SCAN+rVV10": 0.15, "PBEsol": 0.12, "rev-vdW-DF2": 0.06, "HSE06+D3(BJ)": 0.09}, {"member": "5 atoms", "r²SCAN+rVV10": -0.02, "PBEsol": 0.0, "rev-vdW-DF2": 0.0}, {"member": "6 atoms", "r²SCAN+rVV10": -0.26, "PBEsol": -0.31, "rev-vdW-DF2": -0.16, "HSE06+D3(BJ)": -0.19}], "agreement": {"margin": 0.05, "all methods": {"on_each_member's_sign": {"agree": 3, "disagree": 1, "too_close_to_tell": 1}, "on_each_pair's_order": {"agree": 7, "disagree": 1, "too_close_to_tell": 2}}, "PBEsol against r²SCAN+rVV10": {"on_each_member's_sign": {"agree": 4, "disagree": 0, "too_close_to_tell": 1}, "on_each_pair's_order": {"agree": 8, "disagree": 0, "too_close_to_tell": 2}, "mean_difference": -0.032, "mean_absolute_difference_as_percent_of_the_mean_size": 28.6, "mean_absolute_difference_in_changes_between_members_as_percent_of_their_mean_size": 26.6}, "rev-vdW-DF2 against r²SCAN+rVV10": {"on_each_member's_sign": {"agree": 3, "disagree": 1, "too_close_to_tell": 1}, "on_each_pair's_order": {"agree": 8, "disagree": 1, "too_close_to_tell": 1}, "mean_difference": -0.022, "mean_absolute_difference_as_percent_of_the_mean_size": 50.0, "mean_absolute_difference_in_changes_between_members_as_percent_of_their_mean_size": 54.1}, "HSE06+D3(BJ) against r²SCAN+rVV10": {"on_each_member's_sign": {"agree": 3, "disagree": 0}, "on_each_pair's_order": {"agree": 2, "disagree": 0, "too_close_to_tell": 1}, "mean_difference": 0.0, "mean_absolute_difference_as_percent_of_the_mean_size": 28.6, "mean_absolute_difference_in_changes_between_members_as_percent_of_their_mean_size": 31.7}}}, {"quantity": "binding of the last atom, against a lone adatom, in eV", "methods_and_checks": ["Slab DFT in our DFT code, on the lowest flat and heaped clusters that a search with learned potentials and DFT found. Each semilocal method relaxed those, and any hybrid's or VASP's values are single points. A positive binding is a gain. One that breaks or much stretches a bond of the slab counts as reacted, and is used only where no other was found, or where most clusters react. A cluster is heaped if an atom sits on top of others, or stands over 1.2 Å above one and clearly further from the slab, so an upright one counts. Any other is called flat, and can be tilted, puckered or even three-dimensional. Either may be a saddle. This method missed our own marks against measurements. In r²SCAN+rVV10, dimers' binding on metals had a median error of 47% (0.09 eV; always guessing the measured median gives 34%), too strong in 6 of 14, with the right sign in 10 of 11 changes over 0.1 eV. Lone atoms' binding, nearly all on metals, had a median error of 26% (0.53 eV; always guessing the measured median gives 15%), too strong in 21 of 26, with the right sign in 48 of 62 changes over 0.1 eV. Whether the flat cluster of six is the lower gave the observed wetting in 50 of 59 pairs, and wrongly said 'wets' in 9 and 'does not wet' in 0, while guessing that metals alone are wetted gets 50. No nitride, silica or passivated face was among these. The search can miss a form's lowest cluster, and the slab, its mesh or a sheet's cell can be too small. A search of twice the effort from another seed, on 25 random pairs whose surface mostly stays intact, ended over 0.1 eV lower for 8 of 129 structures and as much higher for 1 (by at most 1.2 eV, or 11% of that one's binding against free atoms). It found 6 forms that the first hadn't, and missed 3. With a denser mesh (and a metal one layer thicker) or a wider sheet, the binding per atom of 12 clusters of four against free atoms moved by at most 0.09 eV (2%). Heaped less flat moved by at most 0.11 eV (10% of its mean size), but for one case whose new search missed the lowest heap, by 2.0 eV."], "members": [{"member": "2 atoms", "r²SCAN+rVV10": 0.5, "PBEsol": 0.56, "rev-vdW-DF2": 0.74, "HSE06+D3(BJ)": 0.46}, {"member": "3 atoms", "r²SCAN+rVV10": 0.92, "PBEsol": 0.84, "rev-vdW-DF2": 0.92}, {"member": "4 atoms", "r²SCAN+rVV10": 1.13, "PBEsol": 1.05, "rev-vdW-DF2": 1.16}, {"member": "5 atoms", "r²SCAN+rVV10": 1.18, "PBEsol": 1.14, "rev-vdW-DF2": 1.17}, {"member": "6 atoms", "r²SCAN+rVV10": 1.76, "PBEsol": 1.86, "rev-vdW-DF2": 1.72}], "agreement": {"margin": 0.05, "all methods": {"on_each_member's_sign": {"agree": 5, "disagree": 0}, "on_each_pair's_order": {"agree": 9, "disagree": 0, "too_close_to_tell": 1}}, "PBEsol against r²SCAN+rVV10": {"on_each_member's_sign": {"agree": 5, "disagree": 0}, "on_each_pair's_order": {"agree": 9, "disagree": 0, "too_close_to_tell": 1}, "mean_difference": -0.008, "mean_absolute_difference_as_percent_of_the_mean_size": 6.6, "mean_absolute_difference_in_changes_between_members_as_percent_of_their_mean_size": 18.0}, "rev-vdW-DF2 against r²SCAN+rVV10": {"on_each_member's_sign": {"agree": 5, "disagree": 0}, "on_each_pair's_order": {"agree": 9, "disagree": 0, "too_close_to_tell": 1}, "mean_difference": 0.044, "mean_absolute_difference_as_percent_of_the_mean_size": 5.8, "mean_absolute_difference_in_changes_between_members_as_percent_of_their_mean_size": 21.6}}}, {"quantity": "energy per atom over the bulk metal, in eV", "methods_and_checks": ["Slab DFT in our DFT code, on the lowest flat and heaped clusters that a search with learned potentials and DFT found. Each semilocal method relaxed those, and any hybrid's or VASP's values are single points. A positive binding is a gain. One that breaks or much stretches a bond of the slab counts as reacted, and is used only where no other was found, or where most clusters react. A cluster is heaped if an atom sits on top of others, or stands over 1.2 Å above one and clearly further from the slab, so an upright one counts. Any other is called flat, and can be tilted, puckered or even three-dimensional. Either may be a saddle. This method missed our own marks against measurements. In r²SCAN+rVV10, dimers' binding on metals had a median error of 47% (0.09 eV; always guessing the measured median gives 34%), too strong in 6 of 14, with the right sign in 10 of 11 changes over 0.1 eV. Lone atoms' binding, nearly all on metals, had a median error of 26% (0.53 eV; always guessing the measured median gives 15%), too strong in 21 of 26, with the right sign in 48 of 62 changes over 0.1 eV. Whether the flat cluster of six is the lower gave the observed wetting in 50 of 59 pairs, and wrongly said 'wets' in 9 and 'does not wet' in 0, while guessing that metals alone are wetted gets 50. No nitride, silica or passivated face was among these. The search can miss a form's lowest cluster, and the slab, its mesh or a sheet's cell can be too small. A search of twice the effort from another seed, on 25 random pairs whose surface mostly stays intact, ended over 0.1 eV lower for 8 of 129 structures and as much higher for 1 (by at most 1.2 eV, or 11% of that one's binding against free atoms). It found 6 forms that the first hadn't, and missed 3. With a denser mesh (and a metal one layer thicker) or a wider sheet, the binding per atom of 12 clusters of four against free atoms moved by at most 0.09 eV (2%). Heaped less flat moved by at most 0.11 eV (10% of its mean size), but for one case whose new search missed the lowest heap, by 2.0 eV."], "members": [{"member": "2 atoms", "r²SCAN+rVV10": 2.11, "PBEsol": 2.0, "rev-vdW-DF2": 1.83}, {"member": "3 atoms", "r²SCAN+rVV10": 1.88, "PBEsol": 1.81, "rev-vdW-DF2": 1.64}, {"member": "4 atoms", "r²SCAN+rVV10": 1.72, "PBEsol": 1.67, "rev-vdW-DF2": 1.49}, {"member": "5 atoms", "r²SCAN+rVV10": 1.61, "PBEsol": 1.56, "rev-vdW-DF2": 1.4}, {"member": "6 atoms", "r²SCAN+rVV10": 1.44, "PBEsol": 1.37, "rev-vdW-DF2": 1.25}], "agreement": {"margin": 0.04, "all methods": {"on_each_member's_sign": {"agree": 5, "disagree": 0}, "on_each_pair's_order": {"agree": 10, "disagree": 0}}, "PBEsol against r²SCAN+rVV10": {"on_each_member's_sign": {"agree": 5, "disagree": 0}, "on_each_pair's_order": {"agree": 10, "disagree": 0}, "mean_difference": -0.07, "mean_absolute_difference_as_percent_of_the_mean_size": 4.0, "mean_absolute_difference_in_changes_between_members_as_percent_of_their_mean_size": 8.7}, "rev-vdW-DF2 against r²SCAN+rVV10": {"on_each_member's_sign": {"agree": 5, "disagree": 0}, "on_each_pair's_order": {"agree": 10, "disagree": 0}, "mean_difference": -0.23, "mean_absolute_difference_as_percent_of_the_mean_size": 13.1, "mean_absolute_difference_in_changes_between_members_as_percent_of_their_mean_size": 13.0}}}]}